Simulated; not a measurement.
{"property": "nucleation of a metal on a surface: a small cluster, flat against heaped", "metal": "W", "atoms": 3, "substrate": "bare TaC(100)", "series": ["W clusters on bare TaC(100), by the number of atoms", "Clusters of 3 atoms on bare TaC(100), by the metal", "Clusters of 3 W atoms, by the substrate"], "slab": "The slab was cut from the bulk crystal, with 4 atomic layers. The lowest 2 are held at the bulk's places. Its cell has 104 atoms. ", "method": "Plane-wave PAW DFT, with a dipole correction, a 3×3 k-mesh and 0.15 eV of Gaussian smearing, from which the energies are extrapolated to none. r²SCAN+rVV10 (cutoff 450 eV) chose the structures. RPBE (420 eV) and PBEsol (420 eV) relaxed those again wherever they give a value, with no wider search. All are on r²SCAN+rVV10's lattice. In the DFT code each final energy had a search for lower electronic states with collinear spins, which doesn't try every magnetic order. There is no spin–orbit, zero-point or thermal term, and no vibrations were calculated. The free atom is in each method's lowest state, which needn't be the real atom's.", "search": "The learned potentials PET-MAD-S v1.6.0 and PET-OMat-S v1.0.0 (with D3) and a third one relaxed 370 random, grown and altered starts, and any that split or came within 4.3 Å of its periodic image was dropped. r²SCAN+rVV10 at 450 eV on a 2×2 k-mesh shifted off Γ began to relax 10 of their low structures, and went on with 3, of which 1 had the full settings. A potential also chose some of the relaxations' steps, but every structure here ends on DFT's own forces (at most 0.06 eV/Å, or 0.08 in the other relaxed methods).", "definitions": "A cluster is heaped if an atom sits on top of others, or stands over 1.2 Å above one and clearly further from the slab, so an upright one counts. Any other is called flat, and can be tilted, puckered or even three-dimensional. Either may be a saddle. One under which a bond of the slab has parted counts apart, as reacted. Reactions, alloying and defects weren't searched for. But for their difference, the energies are of the lower of flat and heaped, and a positive binding is a gain.", "known_errors": "This method missed our own marks against measurements. In r²SCAN+rVV10, dimers' binding on metals had a median error of 47% (0.09 eV; always guessing the measured median gives 34%), too strong in 6 of 14, with the right sign in 10 of 11 changes over 0.1 eV. Lone atoms' binding, nearly all on metals, had a median error of 26% (0.53 eV; always guessing the measured median gives 15%), too strong in 21 of 26, with the right sign in 48 of 62 changes over 0.1 eV. Whether the flat cluster of six is the lower gave the observed wetting in 50 of 59 pairs, and wrongly said 'wets' in 9 and 'does not wet' in 0, while guessing that metals alone are wetted gets 50. No nitride, silica or passivated face was among these. A search of twice the effort from another seed, on 25 random pairs of this sort, ended over 0.1 eV lower for 8 of 129 structures and as much higher for 1 (by at most 1.2 eV, or 11% of that one's binding against free atoms). It found 6 forms that the first hadn't, and missed 3. With a denser mesh (and a metal one layer thicker) or a wider sheet, the binding per atom of 12 clusters of four against free atoms moved by at most 0.09 eV (2%). Heaped less flat moved by at most 0.11 eV (10% of its mean size), but for one case whose new search missed the lowest heap, by 2.0 eV.", "energies_eV": {"binding per atom, against lone adatoms": {"r²SCAN+rVV10": 1.52, "RPBE": 1.46, "PBEsol": 1.6}, "binding of the last atom, against a lone adatom": {"r²SCAN+rVV10": 2.2, "RPBE": 2.0, "PBEsol": 2.22}, "energy per atom over the bulk metal": {"r²SCAN+rVV10": 2.55, "RPBE": 2.33, "PBEsol": 2.4}, "binding per atom, against free atoms": {"r²SCAN+rVV10": 5.81, "RPBE": 5.33, "PBEsol": 6.74}}, "agreement_on_the_sign": {"binding per atom, against lone adatoms": "all 3 methods agree"}, "forms_not_found": {"heaped": "Of the heaped structures that r²SCAN+rVV10 followed, 1 became flat."}, "structures_in_r²SCAN+rVV10": {"surface_cell_ang": [[11.35, 0.0], [0.0, 11.35]], "flat": {"shape": "planar", "raised_atoms": 0, "distances_between_neighbours_ang": [2.43, 2.43], "each_atom's_nearest_in_the_slab_ang": ["C 2.00", "C 1.97", "C 2.00"], "heights_over_the_clean_slab's_highest_atom_but_H_ang": [1.89, 1.82, 1.9], "largest_move_of_a_slab_atom_but_H_ang": 0.19, "bader_charge_e": 0.32, "atoms'_Hirshfeld_moments_muB": [0.0, 0.0, 0.0], "moment_of_the_cell_muB": 0.0, "work_function_eV": 3.67, "binding_within_the_cluster_lifted_off_and_frozen_eV": 6.29, "binding_of_that_frozen_cluster_to_the_slab_eV": 11.13, "distance_to_its_periodic_image_ang": 8.0, "atoms_from_its_middle_ang": ["W 0.89 -1.60 0.02", "W -1.11 -0.22 -0.05", "W 0.21 1.81 0.03"], "nearest_slab_atoms_ang": ["C -1.36 -0.27 -2.00", "C 1.27 -2.01 -1.89", "C 0.41 2.35 -1.89", "Ta 1.01 0.20 -1.95", "Ta -1.84 2.01 -1.91", "Ta -0.94 -2.56 -1.92", "Ta -3.60 -0.71 -2.01", "Ta 2.65 2.83 -2.02", "Ta 3.54 -1.58 -2.02"]}}, "lone_adatom": {"binding_against_the_free_atom_eV": {"r²SCAN+rVV10": 4.29, "RPBE": 3.87, "PBEsol": 5.14}, "in_r²SCAN+rVV10": {"each_atom's_nearest_in_the_slab_ang": ["C 1.88"], "heights_over_the_clean_slab's_highest_atom_but_H_ang": [1.73], "largest_move_of_a_slab_atom_but_H_ang": 0.15, "bader_charge_e": -0.03, "atoms'_Hirshfeld_moments_muB": [0.7], "moment_of_the_cell_muB": 0.5, "work_function_eV": 3.32}}, "free_atom's_unpaired_electrons": {"r²SCAN+rVV10": 6.0, "RPBE": 6.0, "PBEsol": 6.0}, "bulk_metal_cohesive_energy_eV": {"r²SCAN+rVV10": 8.35, "RPBE": 7.65, "PBEsol": 9.14}, "clean_slab_in_r²SCAN+rVV10": {"work_function_eV": 3.57}, "other_runs": "Those of the lone adatom, the clean slab and the other references are in this pair's record of two atoms, and each smaller cluster's in its own.", "run_times": ["relaxations with a learned potential, and not DFT, 3 runs (107 atoms): 1 to 12 s each on one shared H100.", "search for a cluster's structures on the learned potential PET-MAD-S v1.6.0 (107 atoms): 638 s on 8 vCPUs (AMD EPYC).", "search for a cluster's structures on the learned potential PET-OMat-S v1.0.0 (107 atoms): 472 s on 8 vCPUs (AMD EPYC).", "r²SCAN+rVV10 points of a first look at a cluster, in the DFT code, 4 runs (107 atoms): 303 to 884 s each on 16 vCPUs (AMD EPYC, AMD EPYC 9755, Intel Xeon).", "r²SCAN+rVV10 points of a first look at a cluster (first steps chosen on PET-MAD-S v1.6.0, corrected to them), in the DFT code, 4 runs (107 atoms): 341 to 645 s each on 16 vCPUs (AMD EPYC, Intel Xeon).", "r²SCAN+rVV10 points of a first look at a cluster (first steps chosen on PET-OMat-S v1.0.0, corrected to them), in the DFT code, 2 runs (107 atoms): 306 to 334 s each on 16 vCPUs (AMD EPYC).", "r²SCAN+rVV10 points that relax a cluster (first steps chosen on PET-MAD-S v1.6.0, corrected to them), in the DFT code (107 atoms): 493 s on 8 vCPUs (AMD EPYC 9755).", "r²SCAN+rVV10 points that relax a cluster, in the DFT code (107 atoms): 1,628 s on 16 vCPUs (AMD EPYC 9755).", "r²SCAN+rVV10 points that relax a cluster (first steps chosen on PET-MAD-S v1.6.0, corrected to them), in the DFT code (107 atoms): 4,295 s on 16 vCPUs (Intel Xeon).", "r²SCAN+rVV10 points that relax a cluster, with the search for lower states (first steps chosen on PET-MAD-S v1.6.0, corrected to them), in the DFT code (107 atoms): 1,830 s on 32 vCPUs (AMD EPYC 9755).", "RPBE points that relax a cluster, with the search for lower states (first steps chosen on PET-MAD-S v1.6.0, corrected to them), in the DFT code (107 atoms): 740 s on 32 vCPUs (Intel Xeon).", "PBEsol points that relax a cluster, with the search for lower states (first steps chosen on PET-MAD-S v1.6.0, corrected to them), in the DFT code (107 atoms): 719 s on 32 vCPUs (AMD EPYC 9755).", "r²SCAN+rVV10 single points of a cluster lifted off its slab, with the search for lower states, in the DFT code (3 atoms): 207 s on 8 vCPUs (AMD EPYC 9755)."]}